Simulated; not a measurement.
{"formula": "Ca2Sc3Bi4", "space_group": "P2_1/c", "property": "plasma frequency and Fermi velocity", "method": {"name": "r²SCAN+rVV10", "program": "The DFT code and BoltzTraP2 26.3.1", "known_error": "In our tests on 28 metals, its plasma frequencies missed the measured ones by 13% in the median and were mostly too high, most of all in the magnets Fe and FeSn, at 1.7 and 2.6 times the measured."}, "notes": ["BoltzTraP2 interpolated the bands from 6818 irreducible k-points. The sums over the Fermi surface are at 300 K, without spin–orbit coupling. The plasma frequency is Drude's, unscreened. All electrons are taken to have one mean free path λ, which isn't calculated. Correlations that make electrons heavier are left out.", "These are the figures of the magnetic order that is given, and can change much with that order."], "caution": "The crystal's structure or ground state is in some doubt; see the notes after the results.", "structure": {"cell": {"a": 8.186, "b": 8.126, "c": 8.114, "beta": 113.89}, "sites": [["Ca", "4e", 0.3122, 0.1774, 0.456], ["Sc", "2a", 0, 0, 0], ["Sc", "4e", 0.2492, 0.6462, 0.2551], ["Bi", "4e", 0.0005, 0.6527, 0.8515], ["Bi", "4e", 0.4049, 0.5467, 0.668]], "relaxed_in": "r²SCAN+rVV10", "starting_structure": "a guess, made by putting other elements into another crystal's structure, and relaxing or resizing it with learned potentials"}, "values": {"plasma_frequency_eV": 0.95, "rms_fermi_velocity_1e5_m_per_s": 1.54, "resistivity_times_mean_free_path_1e-16_ohm_m2": 92.5, "lowest_plasma_frequency_eV": 0.92, "highest_plasma_frequency_eV": 0.98, "resistivity_times_mean_free_path_along_best_axis_1e-16_ohm_m2": 88.1, "resistivity_times_mean_free_path_along_worst_axis_1e-16_ohm_m2": 101, "spin_polarisation_of_current_percent": 91}, "ground_state": {"method": "r²SCAN+rVV10", "program": "dft", "energy_above_hull_meV_per_atom": 0, "magnetic_order": "ferromagnetic"}, "notes_on_the_results": {"notes": ["The plasma frequency is 0.98 eV at 4° from [10−1], 0.95 along b and 0.92 at 4° from [101], with a root mean square of 0.95.", "The resistivity times λ is 88.1 × 10⁻¹⁶ Ω m² at 17° from a, 89.3 along b and 101 at 17° from the normal to the ab plane, with a harmonic mean of 92.5.", "The mean plasma frequency is 0.93 eV for the majority spin and 0.20 eV for the minority spin, which add in squares. In these sums the two spins have 0.39 and 0.00 states per eV and atom. With one relaxation time, the current's spin polarisation is 91%, in favour of the majority spin.", "The remaining notes are on the crystal's structure and ground state.", "DFT often gives a metal weak moments that the real one lacks, so this one's may not be real."]}, "run_times": {"this_property": ["r²SCAN+rVV10 single point with band energies, 25 runs (18 atoms, 192 k-points, spin-polarised): from 73 s (bands at 52 k-points) to 3.8 min (bands at 620 k-points) on 16 vCPUs (AMD EPYC), summing to 66 min.", "BoltzTraP2, band interpolation and Boltzmann transport, 5 runs (18 atoms): from 3 s (17 bands, 52 irreducible k-points) to 26 s (17 bands, 2,408 irreducible k-points) on 4 vCPUs (Intel Xeon), summing to 41 s.", "BoltzTraP2, band interpolation and Boltzmann transport (18 atoms, 17 bands, 6,818 irreducible k-points): 2.1 min on 32 vCPUs (AMD EPYC).", "Together these used 19 vCPU-hours."]}}